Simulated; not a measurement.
{"reaction": "Cu(P(CH3)3)(acac) + Si2H6 → Cu(P(CH3)3)(SiH3) + SiH3OC(CH3)(CHC(CH3)(O))", "what": "Silylation in the gas: acac on Cu changes places with SiH3 on the Si of Si2H6.", "abbreviations": {"acac": "acetylacetonate, C5H7O2"}, "about": "One reaction of two uncharged molecules in the gas. The first is a precursor for atomic layer or chemical vapour deposition, a fragment of one or the product of its earlier exchanges, and the other a co-reactant, etchant, by-product or radical that it may meet. Such reactions run where doses overlap, and are only analogues of those on a surface. The reaction was listed by rule, so the same pair may react faster in another way, and its molecules may never have been made. Each is taken as a monomer, though some, such as BH3 and many of Al's, dimerise. Formulas show which atoms are joined, and no multiple bonds.", "method": {"program": "PySCF 2.15.1, in Gaussian basis sets with density fitting. Elements beyond Kr have scalar-relativistic core potentials, and lighter ones no relativity.", "search": "The learned potential OrbMol-v2 searched each molecule's shapes, conformers and spins. It sought the path from random guesses with the bonds half made, and by drawing the free molecules together, and followed each saddle down on both sides. Isomers of one complex are taken to interconvert freely.", "structures": "The lowest few forms of each molecule and the lowest path's saddles were relaxed in ωB97X-D3(BJ), in def2-TZVP with def2-SVP on C and H. So were that path's intermediates, and the reactants' complex and the deepest one where the potential binds them by over 34 kJ/mol, in one whole spin. That functional also gave the harmonic vibrations (by finite differences), the dipoles, the Mayer bond orders and the Hirshfeld charges, whose free atoms are spherical, spin-restricted Hartree–Fock ones.", "energies": "Single points on those structures in def2-TZVPD, with no counterpoise correction. ωB97M-V is the main method, and each molecule has the spin that is lowest in it. Open shells are unrestricted, and so is a singlet saddle, pair's complex or molecule with a partly filled d shell, where ωB97X-D3(BJ) finds that lower. Those states were tested for stability only in that functional, from which the others start. The d⁰ molecules of Cr, Ru and Os were tested too, unless a doubt says otherwise, but are taken as open shells only where all four functionals prefer that by 8 kJ/mol or more, since exact exchange favours it. Other singlet molecules are restricted and untested. r²SCAN has no exact exchange, and usually puts barriers too low. Spin–orbit coupling is left out, but for the levels of free O, OH and halogen atoms, which are from separate first-order PBE0 runs in our DFT code.", "thermal_terms": "Ideal gases at 1 bar, of rigid rotors with unscaled harmonic vibrations, each in one conformer. The entropy of modes under about 100 cm⁻¹ is damped by Grimme's formula. All the methods share these terms.", "rates": "Transition-state theory from the free reactants over each saddle, with Eckart's tunnelling. That is in series with their meeting, as hard spheres 5 Å across, and with the products' parting, by detailed balance with such a meeting (or for a single product, with its falling apart at kT/h). They're forward rates, in the limit of high pressure, with any complex in a steady state. An error of 10 kJ/mol changes one eightfold at 300 °C. The shared entropies' error can be tenfold too, and isn't in the spread."}, "known_errors": ["Against measurements on small molecules, ωB97M-V missed three of our five marks. Its reaction enthalpies are off by 7 kJ/mol on average (8%) in 27 cases with no transition metal, which passed, and by 20 (24%) in 14 with one, which missed. Its 16 rates of abstraction are off threefold on average, which passed. Its 12 other rates are off twentyfold, and their changes between like cases by 106%, which missed. The worst are its only two of transition metals: Ti(NMe2)4 with NH3 is ten million times too slow, for no known reason, and Fe(CO)4 with H2, which changes spin, 20,000 times too fast. Its 20 activation energies are off by 7 kJ/mol (42%), which missed. In that order CCSD(T), which lacks that Ti case, is off by 6%, 16%, elevenfold, eightfold and 21%. Four more cases have no calculated rate. Nearly all the rates are of silanes and germanes, and none is of Mo, W, Ru, Rh or Ir, nor of an exchange between centres, a silylation, an addition to an oxo or a transfer of O.", "In 47 random cases with a rate, most of them small, a separate search from other random starts gave one over ten times higher in 1 (2%), by 300,000 times, and over ten times lower in 2.", "DFT refines only the potential's lowest saddle for a stage, unless that fails. "], "molecules": {"Cu(P(CH3)3)(acac)": {"spin": "singlet", "reacting_bonds": ["Cu–O 1.99 Å, order 0.41; summed over that group's 2 donor atoms, 0.83"], "charges_e": ["Cu +0.29"], "dipole_D": 3.92, "symmetry_number": 1}, "Si2H6": {"spin": "singlet", "reacting_bonds": ["Si–Si 2.33 Å, order 0.95"], "charges_e": ["Si +0.20"], "dipole_D": 0.0, "symmetry_number": 6}, "Cu(P(CH3)3)(SiH3)": {"spin": "singlet", "reacting_bonds": ["Cu–Si 2.30 Å, order 0.96"], "charges_e": ["Cu +0.14"], "dipole_D": 9.17, "symmetry_number": 3}, "SiH3OC(CH3)(CHC(CH3)(O))": {"spin": "singlet", "reacting_bonds": ["Si–O 1.70 Å, order 0.90; summed over that group's 2 donor atoms, 1.13"], "charges_e": ["Si +0.35"], "dipole_D": 3.84, "symmetry_number": 1}}, "reaction_enthalpy_at_298_K_kJ_mol": {"ωB97M-V": 35.8, "PW6B95-D3(BJ)": 38.7, "PBE0-D3(BJ)": 47.7, "r²SCAN-D4": 60.2, "range": "24.4 kJ/mol, 54% of their mean size", "signs": "agree"}, "of_which_zero_point_kJ_mol": 3.9, "reaction_entropy_at_298_K_J_mol_K": 12.2, "ωB97M-V_reaction_free_energy_at_1_bar_kJ_mol": {"100 °C": 31.3, "200 °C": 30.4, "300 °C": 29.6, "400 °C": 28.9}, "paths": [{"whole_spin": "singlet", "tries": 224, "path": "The lowest found. A lower one may exist.", "stages": [{"saddle_between": "the reactants' complex and the products' complex, by descents on the potential, whose saddle is like this one", "imaginary_mode_cm-1": "172i", "enthalpy_over_the_free_reactants_at_298_K_kJ_mol": {"ωB97M-V": 60.0, "PW6B95-D3(BJ)": 55.2, "PBE0-D3(BJ)": 62.5, "r²SCAN-D4": 61.2, "range": "7.3 kJ/mol, 12% of their mean size", "signs": "agree"}, "of_which_zero_point_kJ_mol": 6.6, "entropy_at_298_K_J_mol_K": -191.0, "parting": ["Cu–O 2.13 Å, order 0.27; summed over that group's 2 donor atoms, 0.35", "Si–Si 2.81 Å, order 0.36"], "forming": ["Cu–Si 2.33 Å, order 0.72", "Si–O 1.79 Å, order 0.74"], "other_bonds_between_the_two": ["Cu–Si 2.52 Å, order 0.33"], "charge_on_the_first_reactants_atoms_e": 0.35, "structure_Å": "Cu 0.00 0.00 0.00; C 3.51 -2.38 -1.12; H 4.39 -2.08 -0.53; H 3.52 -3.48 -1.18; H 3.57 -1.94 -2.12; C 2.25 -1.91 -0.42; O 1.53 -1.09 -1.00; C 2.03 -2.45 0.92; H 2.88 -2.98 1.35; C 0.88 -2.46 1.65; C 0.84 -3.08 3.02; H -0.02 -3.76 3.10; H 0.72 -2.29 3.78; H 1.77 -3.63 3.23; O -0.27 -1.97 1.19; C -2.20 -1.66 -1.98; H -2.59 -2.16 -1.08; H -2.98 -1.64 -2.76; H -1.34 -2.25 -2.34; P -1.62 0.01 -1.55; C -3.16 0.91 -1.18; H -3.60 0.51 -0.26; H -2.93 1.97 -1.02; H -3.89 0.82 -2.00; C -1.11 0.69 -3.16; H -1.92 0.61 -3.91; H -0.23 0.14 -3.51; H -0.84 1.75 -3.03; Si 0.84 0.96 1.95; H 0.29 2.32 2.25; H 2.33 1.11 1.86; H 0.67 0.23 3.25; Si -1.36 -0.79 1.97; H -1.41 -1.44 3.31; H -2.53 -1.23 1.15; H -1.76 0.62 2.34"}], "lowest_complexes_found": [{"what": "the reactants' complex", "enthalpy_over_the_free_reactants_at_298_K_kJ_mol": {"ωB97M-V": -28.1, "PW6B95-D3(BJ)": -32.7, "PBE0-D3(BJ)": -28.3, "r²SCAN-D4": -25.7, "range": "7.0 kJ/mol, 24% of their mean size", "signs": "agree"}, "entropy_at_298_K_J_mol_K": -168.4, "parting": ["Cu–O 2.00 Å, order 0.42; summed over that group's 2 donor atoms, 0.76", "Si–Si 2.33 Å, order 0.93"], "forming": ["Cu–Si 3.08 Å, order 0.06", "Si–O 2.83 Å, order 0.04"], "charge_on_the_first_reactants_atoms_e": 0.12}]}], "rates": {"°C": [100, 200, 300, 400], "log10_rate_constant_cm3_per_molecule_and_s": {"ωB97M-V": [-24.8, -22.9, -21.6, -20.7], "PW6B95-D3(BJ)": [-24.2, -22.4, -21.2, -20.4], "PBE0-D3(BJ)": [-25.2, -23.2, -21.9, -20.9], "r²SCAN-D4": [-25.0, -23.1, -21.8, -20.8], "range": [1.0, 0.8, 0.7, 0.5]}, "ωB97M-V_log10_chance_per_collision": [-15.3, -13.5, -12.2, -11.4], "ωB97M-V_limited_at_300_°C_by": "a saddle", "ωB97M-V_tunnelling_factor_at_the_highest_saddle": [1.0, 1.0, 1.0, 1.0]}, "run_times": ["search over shapes, conformers and spins, with the learned potential OrbMol-v2 (28 atoms): 76 s on 16 vCPUs (AMD EPYC).", "ωB97X-D3(BJ) relaxations and vibrations, and single points in four functionals, in PySCF (28 atoms): 3,054 s on 16 vCPUs (AMD EPYC).", "search over shapes, conformers and spins, with the learned potential OrbMol-v2, 3 runs (8 to 18 atoms): 16 to 99 s each on 4 vCPUs (AMD EPYC, Intel Xeon).", "ωB97X-D3(BJ) relaxations and vibrations, and single points in four functionals, in PySCF (8 atoms): 60 s on 4 vCPUs (AMD EPYC).", "ωB97X-D3(BJ) relaxations and vibrations, and single points in four functionals, in PySCF, 2 runs (18 atoms): 631 to 952 s each on 8 vCPUs (AMD EPYC).", "search for a reaction's path, with the learned potential OrbMol-v2, 2 runs (36 atoms): 2,500 to 2,877 s each on 16 vCPUs (AMD EPYC).", "ωB97X-D3(BJ) saddle search and vibrations, and single points in four functionals, in PySCF (36 atoms): 4,361 s on 32 vCPUs (AMD EPYC).", "ωB97X-D3(BJ) relaxation of a complex, its vibrations, and single points in four functionals, in PySCF (36 atoms): 5,238 s on 32 vCPUs (AMD EPYC)."]}